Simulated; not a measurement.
{"formula": "KNbS6", "space_group": "Cc", "property": "effective masses", "method": {"name": "r²SCAN without spin–orbit coupling or phonons, as the bare bands' conductivity masses, averaged over each edge's carriers at 300 K", "program": "The DFT code and BoltzTraP2 26.3.1"}, "notes": ["A carrier's mass is the harmonic mean over directions.", "The distance to the next band is the least at one k-point, among the states within 0.1 eV of the edge.", "Coordinates of k are in the reciprocal axes of the conventional cell.", "The remaining notes are on the crystal's structure and ground state.", "The gap in r²SCAN is typically 20 to 30% too narrow, by our tests."], "caution": "Some of these results are doubtful; see the notes after them.", "structure": {"cell": {"a": 7.927, "b": 13.702, "c": 7.268, "beta": 93.26}, "sites": [["K", "4a", 0, 0.1694, 0], ["Nb", "4a", 0.0043, 0.4856, 0.7302], ["S", "4a", 0.0989, 0.3156, 0.6456], ["S", "4a", 0.1918, 0.371, 0.1882], ["S", "4a", 0.1982, 0.0284, 0.307], ["S", "4a", 0.2424, 0.4753, 0.9953], ["S", "4a", 0.3611, 0.1021, 0.4872], ["S", "4a", 0.4118, 0.1275, 0.9694]], "relaxed_in": "r²SCAN", "starting_structure": "a guess, made by putting other elements into another crystal's structure, and relaxing or resizing it with learned potentials"}, "values": {"electron_mass_mₑ": 8.2, "electron_masses_by_direction_mₑ": {"at 3° from c": 4.4, "along b": 12, "at 3° from the normal to the bc plane": 19}, "electron_density_of_states_mass_mₑ": 10, "effective_density_of_conduction_states_at_300_K_per_cm3": 8.3e+20, "conduction_bottom_at": "near k = (0.22, 0, 0.18)", "distance_to_the_next_conduction_band_eV": 0.08, "hole_mass_mₑ": 4.3, "hole_masses_by_direction_mₑ": {"along [10−1]": 2.5, "at 5° from [101]": 3.8, "along b": 35}, "hole_density_of_states_mass_mₑ": 6.1, "effective_density_of_valence_states_at_300_K_per_cm3": 3.7e+20, "valence_top_at": "near k = (0.46, 0, −0.05)", "distance_to_the_next_valence_band_eV": 0.04}, "ground_state": {"method": "r²SCAN", "program": "dft", "energy_above_hull_meV_per_atom": 0, "magnetic_order": "none"}, "notes_on_the_results": {"on_the_method": {"known_error": "We have no test on bands as narrow as its electrons' and holes', whose masses depend strongly on the functional, and whose real carriers often hop as small polarons."}}, "run_times": {"this_property": ["r²SCAN single point with band energies, 6 runs (16 atoms, 30 k-points): from 12 s (bands at 60 k-points) to 39 s (bands at 320 k-points) on 16 vCPUs (AMD EPYC), summing to 2.6 min.", "r²SCAN single point with band energies (16 atoms, 30 k-points, bands at 2 k-points): 8 s on 4 vCPUs (AMD EPYC).", "BoltzTraP2, band interpolation and Boltzmann transport (16 atoms, 7 bands, 592 irreducible k-points): 22 s on 4 vCPUs (AMD EPYC).", "Together these used 43 vCPU-minutes."]}}